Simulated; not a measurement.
{"material": "amorphous Ge₃₅Si₁₃Sb₁₁Se₂₉.₅Te₁₁.₅", "family": "chalcogenide glasses", "design": {"Ge": 35, "As": 0, "Sb": 11, "Si": 13, "Ga": 0, "chalcogens": {"Se": 72, "Te": 28}}, "nominal_atomic_percent": {"Ge": 35, "Si": 13, "Sb": 11, "Se": 29.52, "Te": 11.48}, "method": "One small cell of this glass, which a learned potential quenched from the melt. r²SCAN-D3 in the DFT code relaxed the atoms without spin, in a cell whose volume the potential had set, and HSE06 was run on the result. A gap lies between a cell's highest filled and lowest empty levels at Γ. The gap without tail states leaves about four orbitals per hundred atoms out of each band. The formation energy is from the elements' crystals, with no correction. The quench is many orders of magnitude faster than any real melt's, and the glass has no hydrogen or pores, so a deposited film may be denser or lighter. This composition may crystallise or unmix when it is really melted. In tests r²SCAN-D3 lowered the potential's resting cells by 20 to 75 meV/atom, so the potential's structures are approximate.", "check_against_measurements": "None of these values has been checked against measurements.", "atoms_in_the_cell": {"Ge": 28, "Sb": 10, "Se": 23, "Si": 10, "Te": 9}, "shows_crystalline_order": false, "formation_energy_ev_per_atom": -0.017, "r2scan_gap_ev": 0.578, "r2scan_gap_without_tail_states_ev": 1.076, "hse06_gap_ev": 0.797, "hse06_gap_without_tail_states_ev": 1.35, "relaxation": {"converged": true, "steps": 14, "energy_change_ev": -2.191, "largest_force_left_ev_per_angstrom": 0.04}, "structure_from_the_learned_potential": {"cubic_cell_side_angstrom": 13.273, "positions_angstrom": {"Ge": [[7.027, 10.303, 1.826], [10.441, 11.323, 3.433], [7.523, 0.306, 3.361], [5.467, 7.957, 10.824], [11.758, 4.761, 1.571], [7.001, 6.437, 4.684], [2.189, 3.28, 0.843], [3.598, 2.249, 9.913], [10.963, 8.369, 6.39], [3.669, 6.46, 9.986], [9.953, 8.394, 8.781], [8.533, 11.748, 6.648], [8.934, 4.723, 4.493], [0.814, 2.399, 3.467], [9.444, 12.491, 8.965], [5.149, 11.188, 0.423], [4.265, 9.986, 11.701], [11.221, 5.512, 3.824], [7.26, 3.879, 7.606], [3.604, 11.417, 9.79], [6.094, 3.608, 2.134], [1.864, 10.033, 8.652], [0.466, 1.59, 0.148], [0.604, 5.4, 0.57], [6.39, 6.198, 7.137], [12.877, 11.503, 2.567], [11.133, 12.436, 12.337], [5.988, 6.878, 13.018]], "Sb": [[3.241, 4.245, 11.659], [0.346, 12.191, 0.1], [3.733, 12.623, 3.732], [1.45, 7.878, 10.314], [7.962, 7.859, 1.267], [11.02, 10.607, 10.094], [0.332, 4.781, 11.249], [6.402, 9.186, 4.279], [4.234, 1.596, 1.865], [0.591, 9.002, 3.071]], "Se": [[2.674, 9.261, 6.464], [1.87, 2.744, 8.346], [12.065, 8.658, 12.868], [9.985, 5.21, 13.267], [3.248, 10.875, 1.909], [10.741, 6.442, 9.964], [12.156, 10.493, 6.263], [13.056, 3.013, 5.643], [5.615, 2.414, 6.6], [8.26, 2.849, 2.903], [8.756, 9.632, 5.423], [10.653, 1.37, 11.368], [5.436, 0.272, 13.253], [8.792, 8.636, 12.195], [12.821, 0.08, 8.012], [5.212, 5.344, 3.502], [2.449, 0.134, 10.793], [9.522, 13.261, 4.914], [3.8, 7.134, 0.766], [3.888, 5.851, 7.589], [9.378, 3.616, 6.568], [7.361, 2.648, 9.689], [1.896, 6.001, 4.407]], "Si": [[12.921, 11.066, 8.355], [0.736, 1.209, 9.587], [12.781, 2.219, 11.325], [13.156, 5.221, 5.228], [10.51, 7.126, 12.116], [2.548, 8.529, 12.664], [5.593, 12.504, 8.874], [2.182, 7.048, 6.47], [0.689, 7.859, 0.683], [5.588, 1.597, 8.728]], "Te": [[13.178, 6.473, 7.465], [9.021, 12.145, 1.275], [0.966, 13.033, 4.291], [7.181, 8.18, 8.713], [7.365, 11.795, 10.495], [6.314, 4.274, 12.844], [11.19, 8.085, 3.378], [5.896, 11.795, 6.491], [11.775, 2.098, 1.912]]}}, "structure_relaxed_by_dft": {"cubic_cell_side_angstrom": 13.273, "positions_angstrom": {"Ge": [[6.943, 9.94, 1.864], [10.408, 11.195, 3.831], [7.352, 13.191, 3.558], [5.428, 7.766, 10.785], [11.757, 4.782, 1.522], [6.857, 6.766, 4.292], [2.189, 3.364, 1.218], [3.705, 2.457, 10.064], [11.089, 8.187, 6.364], [3.942, 5.946, 9.831], [9.913, 8.553, 8.79], [8.479, 11.585, 6.812], [8.726, 4.888, 4.24], [0.578, 2.431, 3.503], [9.589, 12.727, 8.866], [5.215, 11.029, 0.489], [4.317, 9.919, 11.729], [11.115, 5.613, 3.732], [7.102, 4.229, 7.43], [3.794, 11.522, 9.848], [5.976, 3.371, 2.23], [2.038, 9.852, 8.739], [0.539, 1.624, 0.219], [0.657, 5.434, 0.628], [6.185, 6.504, 6.805], [12.714, 11.652, 2.387], [10.925, 12.533, 12.341], [5.99, 6.706, 13.019]], "Sb": [[3.052, 4.218, 11.991], [0.257, 12.242, 13.159], [3.839, 12.828, 3.723], [1.735, 7.506, 10.162], [7.982, 7.589, 1.271], [11.028, 10.762, 10.111], [0.267, 4.771, 11.278], [6.045, 9.608, 4.346], [4.175, 1.461, 1.541], [0.603, 9.152, 2.949]], "Se": [[2.546, 9.327, 6.337], [2.07, 2.658, 8.319], [12.04, 8.691, 12.865], [10.06, 5.116, 13.096], [3.298, 11.018, 1.942], [10.637, 6.538, 9.899], [12.211, 10.376, 6.355], [12.901, 2.95, 5.719], [5.754, 2.355, 6.703], [7.962, 2.413, 3.139], [8.43, 9.523, 5.37], [10.795, 1.467, 11.185], [5.954, 0.003, 0.15], [8.748, 8.559, 12.242], [0.078, 13.151, 7.977], [5.105, 5.172, 3.551], [2.741, 0.247, 10.983], [9.38, 13.182, 5.114], [3.829, 7.064, 0.771], [3.819, 5.803, 7.083], [9.299, 4.333, 6.516], [7.428, 3.337, 9.635], [1.603, 6.036, 4.163]], "Si": [[13.031, 10.909, 8.459], [0.973, 1.157, 9.649], [12.935, 2.204, 11.344], [12.978, 5.149, 5.185], [10.522, 7.127, 12.079], [2.603, 8.367, 12.53], [5.85, 12.726, 9.181], [2.121, 7.091, 6.204], [0.683, 7.942, 0.59], [5.792, 1.861, 8.935]], "Te": [[13.258, 6.379, 7.433], [8.838, 11.773, 1.669], [0.943, 13.049, 4.14], [6.97, 8.32, 8.667], [7.698, 11.867, 10.615], [6.389, 4.084, 12.979], [11.178, 8.205, 3.284], [5.874, 11.984, 6.789], [11.665, 2.116, 1.802]]}}, "run_times": ["a learned potential's quench at 0.5 K/ps in LAMMPS, 4 melts to a run, 4 runs (400 atoms): 5,866 to 6,718 s each on 4 vCPUs (AMD EPYC).", "a learned potential's quench of 6 small cells in LAMMPS (77 atoms): 241 s on 4 vCPUs (AMD EPYC).", "r²SCAN-D3 relaxation, 6 runs (77 to 83 atoms): 53 to 199 s each on 16 vCPUs (AMD EPYC).", "r²SCAN-D3 single point, 6 runs (77 to 83 atoms): 8 to 15 s each on 16 vCPUs (AMD EPYC, Intel Xeon).", "HSE06 single point, 6 runs (77 to 83 atoms): 25 to 82 s each on 16 vCPUs (AMD EPYC, Intel Xeon)."]}